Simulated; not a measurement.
{"formula": "Y3Sc3IrSi2", "space_group": "P-62m", "property": "Bader charges", "method": {"name": "r²SCAN, with Bader's analysis of the density", "program": "our DFT code", "known_error": "In our tests on over 100 crystals, our DFT code's and VASP's mean charges of an element differed by 0.01 e in the median, and by about 0.3 e at most, in perchlorates, where our DFT code's match a calculation with all the electrons."}, "notes": ["A Bader charge is not an oxidation state: in a salt it's usually smaller, and in an alloy it also counts how the atoms share the space.", "Our own script averages the atoms' charges, and gives any maximum of the density on a bond between two like atoms of a non-metal or metalloid to those atoms.", "Electrons between the atoms, as in an electride, count as an atom's unless the density has a maximum there.", "The values leave out spin–orbit coupling."], "caution": "The crystal's structure or ground state is in some doubt; see the notes after the results.", "structure": {"cell": {"a": 7.475, "c": 4.204}, "sites": [["Y", "3f", 0.4118, 0, 0], ["Sc", "3g", 0.7584, 0, 0.5], ["Ir", "1a", 0, 0, 0], ["Si", "2d", "1/3", "2/3", 0.5]], "relaxed_in": "r²SCAN", "starting_structure": "a guess, made by putting other elements into another crystal's structure, and relaxing or resizing it with learned potentials"}, "values": {"mean_charges_e": {"Y": 1.53, "Sc": 1.37, "Ir": -3.8, "Si": -2.46}, "mean_basin_volumes_Å3": {"Y": 17.4, "Sc": 13.0, "Ir": 41.9, "Si": 35.2}}, "ground_state": {"method": "r²SCAN", "program": "our DFT code", "energy_above_hull_meV_per_atom": 0, "magnetic_order": "ferromagnetic"}, "notes_on_the_results": {"notes": ["The remaining notes are on the crystal's structure and ground state.", "DFT often gives a metal weak moments that the real one lacks, so this one's may not be real."]}, "run_times": {"this_property": ["Our DFT code, r²SCAN single point with Bader charges (9 atoms, 588 k-points, spin-polarised): 77 s on 4 vCPUs (AMD EPYC)."]}}